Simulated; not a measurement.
{"property": "how strain changes a point defect's energies", "host": "orthorhombic Si2N2O", "formula": "Si2N2O", "defect": "B on a site of Si paired with B on a site of Si", "symbol": "B_Si–B_Si", "method": "Plane-wave PAW DFT, in a supercell of 160 sites with one k-point away from Γ, Gaussian smearing of 0.01 eV and no symmetry, at 0 K and without vibrations, dispersion or spin–orbit coupling. Each charge starts from its own lowest site, structure and spin, which a search of many sites, rebonded shapes and random moves had found in r²SCAN and HSE06, without strain and with an older build. HSE06 relaxed the atoms to 0.005 eV/Å without strain, and to 0.01 at each strain of the series. DD-r²SCAN and r²SCAN each moved the atoms again, without strain. Each method has its own lattice and elastic constants, and its cutoff's middle is 510 eV in HSE06, 570 eV in DD-r²SCAN and 570 eV in r²SCAN. DD-r²SCAN is a dielectric-dependent global hybrid on r²SCAN, whose 31.1% of exact exchange is the inverse of r²SCAN's optical permittivity. Each relaxed cell was searched for lower electronic states, with an open shell's net spin held. A strained one starts from the unstrained structure and magnetic order, so another form may come lower under strain. Dipoles come from the stress less the perfect supercell's, averaged over the defect's own symmetry. Charged formation energies have Kumagai and Oba's correction, with r²SCAN's static permittivity and its slope in the strain. Their dipoles take the band edge's own slope, in place of the program's estimated offset.", "known_error": "Against measurements, and as a share of their mean size, HSE06 missed the volumes of 12 dopants in Si, Ge, GaAs and diamond by 20% on average, the pressure shifts of 16 levels in Si, Ge, GaAs and InP by 19%, and the traceless dipoles of 6 defects in Si and diamond by 26%, with every clear sign right. Most of those levels' shifts are largely the band's own. No other host was checked, and so no oxide or nitride.", "definitions": "Strain and stress are positive in tension. The conventional cell's a lies along x and its b in the plane of x and y, and tensors are listed as xx, yy, zz, yz, xz and xy. The elastic dipole is minus the formation energy's slope in the strain, with the atoms' chemical potentials fixed. The relaxation volume is that energy's slope in the pressure, where 1 Å³ is 6.24 meV/GPa. It's the crystal's change of volume at a fixed number of sites. An atom's listed neighbours are only its nearest, and may leave out bonds that are over about a tenth longer. A charged defect's values depend on where its electrons go, and have the Fermi level tied to the valence band's top unless they name the conduction band. Where a strain splits either edge, dipoles and slopes take its mean, while the series takes the highest valence state and the lowest conduction one. Under biaxial strain the crystal is a film on the named plane with a free face, and under uniaxial stress a bar along the named direction with free sides, both by linear elasticity. The values hold only for the printed form and its copies under the host's symmetry. Any form on an unlike site or along an unlike bond wasn't strained, though it can lie close in energy and have slopes of the other sign.", "notes": ["At the charge -2: In the search this pair lay above its separated parts at every Fermi level, so it isn't bound, and would last only while they can't move.", "By the search it can also take the charge 0 and +1, at which it wasn't strained.", "All the methods share a supercell and k-point that needn't have the host's symmetry. Where an unpaired electron has nearly equal orbitals to choose from, that can pick one or turn the dipole."], "host_crystal": {"space_group": "Cmc2_1", "a_b_c_Å": {"HSE06": [8.887, 5.506, 4.857], "DD-r²SCAN": [8.832, 5.474, 4.829], "r²SCAN": [8.885, 5.501, 4.856]}, "volume_per_atom_Å3": {"HSE06": 11.88, "DD-r²SCAN": 11.67, "r²SCAN": 11.87}, "bulk_modulus_GPa": {"HSE06": 143, "DD-r²SCAN": 147, "r²SCAN": 134}, "elastic_constants_in_HSE06_GPa": {"C11": 337, "C12": 91, "C13": 59, "C22": 260, "C23": 39, "C33": 337, "C44": 143, "C55": 64, "C66": 80}, "band_gap_eV": {"HSE06": 6.59, "DD-r²SCAN": 8.2, "r²SCAN": 5.63}, "gap_under_pressure_meV_per_GPa": {"HSE06": 57.8, "DD-r²SCAN": 63.2, "r²SCAN": 66.4}, "dipole_to_add_per_unit_charge_for_the_conduction_band_in_HSE06_eV": [11.1, 5.8, 9.1, 0.0, 0.0, 0.0]}, "states": [{"charge": -1, "net_spin_μB": 1, "structure_in_HSE06": {"point_group_within_0.04_Å": "1", "in_words": "One B has 1 O at 1.46 Å and 3 N at 1.55 to 1.69 Å, and lies on a site of Si, which in the perfect crystal has 4 neighbours at a mean 1.70 Å. One B has 1 O at 1.47 Å and 3 N at 1.55 to 1.69 Å, and lies on a site of Si, which in the perfect crystal has 4 neighbours at a mean 1.70 Å. The largest moments, in μB, are 0.74 on N.", "nearest_atoms_Å": ["B -0.63 1.38 0.00", "B 0.63 -1.38 0.00", "O 2.04 -1.08 -0.27", "O -2.08 1.50 -0.28", "N -0.32 1.27 1.51", "N 0.26 -1.48 1.50", "N 0.17 2.53 -0.74", "N 0.20 -2.71 -0.76", "N -0.18 -0.08 -0.70"]}, "Bader_charges_and_volumes_in_HSE06": "B +2.32 e and 1.6 Å³; B +2.32 e and 1.6 Å³; the perfect host's N -2.39 e and 17.4 Å³; the perfect host's O -1.69 e and 17.7 Å³; the perfect host's Si +3.24 e and 3.0 Å³", "elastic_dipole_eV": {"HSE06": [-16.4, -14.9, -13.9, 1.1, -0.8, 1.2], "DD-r²SCAN": [-16.0, -14.3, -13.9, 1.1, -0.8, 1.2], "r²SCAN": [-14.7, -13.2, -12.8, 1.1, -0.8, 1.3]}, "relaxation_volume_Å3": {"HSE06": -16.7, "DD-r²SCAN": -16.0, "r²SCAN": -16.2}, "relaxation_volume_with_the_Fermi_level_at_the_conduction_band_Å3": {"HSE06": -26.0, "DD-r²SCAN": -26.1, "r²SCAN": -26.8}, "slopes_of_the_formation_energy": {"meV_per_%_of_biaxial_strain": {"(0 0 1)": {"HSE06": 273, "DD-r²SCAN": 266, "r²SCAN": 248}}, "meV_per_%_of_strain_under_uniaxial_stress": {"[1 0 0]": {"HSE06": 95, "DD-r²SCAN": 96, "r²SCAN": 91}}}}, {"charge": -2, "net_spin_μB": 0, "structure_in_HSE06": {"point_group_within_0.1_Å": "1", "in_words": "One B has 1 O at 1.50 Å and 3 N at 1.57 to 1.65 Å, and lies on a site of Si, which in the perfect crystal has 4 neighbours at a mean 1.70 Å. One B has 1 O at 1.52 Å and 3 N at 1.57 to 1.65 Å, and lies 0.15 Å from a site of Si, which in the perfect crystal has 4 neighbours at a mean 1.70 Å.", "nearest_atoms_Å": ["B -0.59 1.29 0.00", "B 0.59 -1.29 0.00", "O 2.06 -1.09 -0.22", "O -2.07 1.58 -0.23", "N -0.21 -0.10 -0.65", "N -0.30 1.26 1.55", "N 0.28 -1.48 1.54", "N 0.21 2.54 -0.70", "N 0.21 -2.72 -0.72"]}, "Bader_charges_and_volumes_in_HSE06": "B +2.31 e and 1.6 Å³; B +2.31 e and 1.6 Å³", "elastic_dipole_eV": {"HSE06": [-10.6, -13.5, -12.5, 1.1, -0.1, 0.5], "DD-r²SCAN": [-9.6, -12.6, -12.2, 1.1, -0.1, 0.5], "r²SCAN": [-8.5, -10.7, -10.9, 1.0, -0.1, 0.5]}, "relaxation_volume_Å3": {"HSE06": -13.9, "DD-r²SCAN": -12.8, "r²SCAN": -12.2}, "relaxation_volume_with_the_Fermi_level_at_the_conduction_band_Å3": {"HSE06": -32.4, "DD-r²SCAN": -33.1, "r²SCAN": -33.5}, "slopes_of_the_formation_energy": {"meV_per_%_of_biaxial_strain": {"(0 0 1)": {"HSE06": 205, "DD-r²SCAN": 190, "r²SCAN": 166}}, "meV_per_%_of_strain_under_uniaxial_stress": {"[1 0 0]": {"HSE06": 45, "DD-r²SCAN": 39, "r²SCAN": 39}}}}], "levels": [{"transition": "(-1/-2)", "above_the_valence_band_eV": {"HSE06": 2.51, "DD-r²SCAN": 3.54, "r²SCAN": 1.93}, "growth_of_its_distance_from_the_valence_band_meV_per_GPa": {"HSE06": 18, "DD-r²SCAN": 20, "r²SCAN": 25}, "growth_of_its_distance_from_the_conduction_band_meV_per_GPa": {"HSE06": 40, "DD-r²SCAN": 44, "r²SCAN": 42}}], "agreement_of_the_methods": "Each of the defect's volumes and slopes has 3 methods. Of the 10 that aren't close to zero, they agree on every sign, and their range is a median 9% of the largest size. They agree on the order of the charges' volumes.", "series_in_HSE06": {"hydrostatic_pressure": {"volume_change_%": [-1.5, 0.0, 1.5], "pressure_GPa": [2.08, 0.0, -2.21], "band_gap_eV": [6.716, 6.587, 6.467], "charge_-1": {"change_in_formation_energy_meV": [-214, 0, 236], "mean_distance_from_B_to_its_1_nearest_O_Å": [1.464, 1.468, 1.471]}, "charge_-2": {"change_in_formation_energy_meV": [-168, 0, 200], "mean_distance_from_B_to_its_1_nearest_O_Å": [1.506, 1.511, 1.517]}, "(-1/-2)_above_the_valence_band_eV": [2.557, 2.511, 2.475]}, "biaxial_strain_on_(0 0 1)": {"strain_%": [-2.0, -1.0, 0.0, 1.0, 2.0], "stress_GPa": [-6.86, -3.59, 0.0, 3.87, 7.85], "volume_change_per_unit_strain": 1.71, "band_gap_eV": [6.892, 6.735, 6.587, 6.447, 6.306], "rise_of_the_valence_top_beyond_its_mean_slope_meV": [-27, -7, 0, -6, -22], "charge_-1": {"change_in_formation_energy_meV": [-447, -250, 0, 290, 597], "mean_distance_from_B_to_its_1_nearest_O_Å": [1.45, 1.458, 1.468, 1.478, 1.488]}, "charge_-2": {"change_in_formation_energy_meV": [-265, -168, 0, 229, 490], "mean_distance_from_B_to_its_1_nearest_O_Å": [1.485, 1.496, 1.511, 1.528, 1.547]}, "(-1/-2)_above_the_valence_band_eV": [2.692, 2.593, 2.511, 2.45, 2.404]}, "uniaxial_stress_along_[1 0 0]": {"strain_%": [-1.0, 0.0, 1.0], "stress_GPa": [-2.97, 0.0, 3.0], "volume_change_per_unit_strain": 0.53, "band_gap_eV": [6.659, 6.587, 6.501], "charge_-1": {"change_in_formation_energy_meV": [-96, 0, 95], "mean_distance_from_B_to_its_1_nearest_O_Å": [1.46, 1.468, 1.476]}, "charge_-2": {"change_in_formation_energy_meV": [-45, 0, 44], "mean_distance_from_B_to_its_1_nearest_O_Å": [1.498, 1.511, 1.526]}, "(-1/-2)_above_the_valence_band_eV": [2.563, 2.511, 2.46]}}, "run_times": ["HSE06 relaxation and search for lower states of the perfect supercell, in the DFT code (160 atoms): 24 s on one H200.", "HSE06 relaxation and search for lower states, in the DFT code, 2 runs (160 atoms): 24 to 26 s each on one H100.", "HSE06 relaxations and searches for lower states under strain of the perfect supercell, in the DFT code, 3 runs (160 atoms): 44 to 80 s each on one H200.", "HSE06 relaxations and searches for lower states under strain, in the DFT code, 2 runs (160 atoms): 191 s each on one H100.", "DD-r²SCAN relaxation and search for lower states of the perfect supercell, in the DFT code (160 atoms): 47 s on one H200.", "DD-r²SCAN relaxation and search for lower states, in the DFT code, 2 runs (160 atoms): 35 to 38 s each on one H100.", "r²SCAN relaxation and search for lower states of the perfect supercell, in the DFT code (160 atoms): 101 s on 8 vCPUs (AMD EPYC).", "r²SCAN relaxation and search for lower states, in the DFT code, 2 runs (160 atoms): 148 to 199 s each on 8 vCPUs (AMD EPYC 9755)."]}